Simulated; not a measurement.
{"material": "Pm-3m Ti₃InN(110) on R-3m LaSb₅O₁₂(10-14)", "family": "metals on semiconductors and insulators", "design": {"substrate": "LaSb5O12", "film": "Ti3InN", "fit": 1}, "method": "One abrupt interface between two stoichiometric slabs in vacuum, at 0 K, with the film strained to the substrate. Indices are on the axes of each space group's standard setting. Each crystal was relaxed beforehand in r²SCAN+rVV10 in VASP. The learned potential PET-MAD ranked its faces and endings, and with D3 chose the arrangement, and but for magnetic metals and some other magnets set the film's thinning and inner displacements and each slab's far face, which DFT holds as they are. r²SCAN+rVV10 in our DFT code (PAW, 480 eV, dipole correction) relaxed up to 6 Å on each side of the interface, and the same atoms of each slab alone, for up to three pairs of endings. The values are those of the pair with the highest work of separation less the cost of its two cuts, which is the potential's less what the bare slabs gain in DFT. That pair's bare substrate is then looked up in a table, made once beforehand, of the slabs that this library's calculations relaxed for the same cut of that face. The lowest in the same cell and on the same k-mesh is taken, unless one on another mesh, or in a smaller cell that tiles this one, is clearly lower. Any with more paired anions is passed over. The table's slab is run as it stands, in this cell and on this k-mesh, and here it's 0.29 J/m² lower than the search's own. So the work of separation, the substrate's bare levels and the dipole are that slab's. The bare film is the search's own, and may not be its lowest. The field that carries the joined cell's band edges to the interface is still fitted with the search's own slab. Band edges are those of the unstrained bulk crystals in HSE06, plus any spin–orbit shift, lined up by the atoms' potentials in each slab's middle, and followed to the interface along any field there. The spin–orbit shifts of LaSb₅O₁₂ are from r²SCAN in VASP.", "check_against_measurements": {"summary": "The barriers were compared with published measurements on 249 pairs, whatever face was measured and with a pair's two barriers related by its measured gap, and were 0.45 eV off for electrons and 0.53 for holes (root mean square), with the largest misses on wide gaps. Their differences between two substrates under one metal beat predicting none, though for electrons only narrowly without the gaps of over 5 eV, but those between two metals on one substrate didn't: they were 0.44 eV off against 0.38, though 70% of those measured at 0.2 eV or more had the right sign. The works were compared with those of 62 pairs, mostly from liquid drops on ceramics or glass and then raised by 28% (the median by which the solid metals' calculated surface energies exceed their liquids' measured surface tensions), and were 0.76 J/m² too high on average, most of all on nitrides, SiC and diamond, and their differences were worse than predicting none (1.04 against 0.54 J/m²). The dipole is unchecked. Where two metals' barriers were calculated to differ by 0.65 eV or more, the measured difference was typically a third of that, so a ranking of metals is the calculation's, and may not hold in real contacts. The 25 electron barriers that were calculated at 0.6 eV or less, with 1.5 eV or more for holes, were 0.5 eV too low on average. About a fifth of the library was added after this comparison: most of its magnets, ordered alloys and semimetals, every crystal of over 24 atoms, and those with Pr, Nd or a noble gas. Eleven electron barriers with those metals, seven of them Cr's, were then 0.77 eV off, or 0.43 without Cr on BN, which was 2.2 eV too low. Three more were stopped unfinished.", "properties": {"electron barrier": {"bar": "missed, with an error in a change of substrate of 0.63 eV, against a bar of 0.40 and 1.31 for predicting no change", "least_change_taken_as_resolved": "0.65 eV"}, "hole barrier": {"bar": "missed, with an error in a change of substrate of 0.80 eV, against a bar of 0.40 and 1.71 for predicting no change", "least_change_taken_as_resolved": "0.8 eV"}}, "failed": {"a barrier's change between two metals on one substrate": "an error of 0.44 eV, against a bar of 0.40 and 0.38 for predicting no change", "work of separation": "an error in a change of 1.04 J/m², against a bar of 0.45 and 0.54 for predicting no change"}}, "known_limit": "Against measurements of liquid metals on crystals with a gap, this method's works of separation did worse than predicting no change. They are those of ideal, clean faces, and can be many times the measured ones, above all on diamond, SiC and nitrides.", "warnings": ["Nothing tests how far the two crystals would react in time, or whether this interface could be grown. Other faces, endings or oxygen contents can give very different values."], "caution": "Some of these results are doubtful; see the notes after them.", "substrate": {"formula": "LaSb5O12", "space_group": "R-3m", "lattice_lengths_A": [7.285, 7.285, 16.403], "face": "(10-14)", "cells_in_the_ending": 1, "outer_planes_before_relaxing": "O, Sb at 0.7 Å, SbO₃ at 1.2 Å, LaSbO₄ at 2.5 Å (the cut goes through a plane of O₃, and leaves it partly filled, with O)", "on_the_relaxed_bare_face": "each element's outermost atom lies at a depth of 0.0 Å for O, 0.6 Å for Sb and 2.1 Å for La", "hse06_gap_eV": 4.7, "r2scan_rvv10_gap_without_spin_orbit_coupling_eV": 3.91, "spin_orbit_coupling_included": true, "bare_ionisation_energy_eV": 8.49, "bare_electron_affinity_eV": 3.79}, "film": {"formula": "Ti3InN", "space_group": "Pm-3m", "lattice_lengths_A": [4.179, 4.179, 4.179], "face": "(110)", "cells_in_the_ending": 1, "outer_planes_before_relaxing": "Ti₂, TiInN at 1.5 Å, Ti₂ at 3.0 Å", "on_the_relaxed_bare_face": "each element's outermost atom lies at a depth of 0.0 Å for Ti, 1.3 Å for In and 1.5 Å for N", "note": "The lattice lengths are the unstrained crystal's, and the bare levels the strained film's.", "bare_work_function_eV": 3.48}, "fit": "3 cells of Ti₃InN(110) on 1 of LaSb₅O₁₂(10-14), with [1-11] along [1-210], in 73.1 Å² and 168 atoms; the film is strained by +0.7% and −2.0% in the plane and +0.9% along its normal", "values": {"electron_barrier_eV": 1.59, "hole_barrier_eV": 3.12, "work_of_separation_J_per_m2": 4.55, "shortest_distance_across_A": 1.8, "interface_dipole_eV": -1.9}, "standard_errors": {}, "definitions": {"electron_barrier_eV": "The substrate's conduction edge less the Fermi level.", "hole_barrier_eV": "The Fermi level less the substrate's valence edge.", "work_of_separation_J_per_m2": "The energy to part the interface into two relaxed slabs, with the film still strained.", "shortest_distance_across_A": "The shortest distance between an atom of the substrate and one of the film.", "interface_dipole_eV": "How far joining raises the film's levels against the substrate's, from where a common vacuum level puts them."}, "search": ["the learned potential PET-MAD, with D3's dispersion, relaxed 64 placings of 3 pairs of endings, and has a work of separation of 5.00 J/m² for this one, against its own bare slabs", "LaSb₅O₁₂ ends, before relaxing and in one cell of its face, in O, Sb at 0.7 Å, SbO₃ at 1.2 Å, LaSbO₄ at 2.5 Å (the cut goes through a plane of O₃, and leaves it partly filled, with O)", "Ti₃InN ends, before relaxing and in one cell of its face, in Ti₂, TiInN at 1.5 Å, Ti₂ at 3.0 Å"], "other_endings": ["with Ti₃InN ending in Ti, TiInN at 1.5 Å, Ti₂ at 3.0 Å (the cut goes through a plane of Ti₂, and leaves it partly filled, with Ti), the search's own cells rank 1.18 J/m² behind in the same DFT, and that pair was taken no further"], "bonding": "shortest distance across 1.80 Å (Ti–O, the film's atom first); contacts within 1.17 times their covalent radii and 0.7 Å of both atoms' shortest: Ti–O 20.5 per nm² at 1.80–2.11 Å, Ti–Sb 2.7 per nm² at 2.61–2.81 Å, In–Sb 1.4 per nm² at 3.00 Å", "structure": {"cell_A": [[7.285, 0.0, 0.0], [0.0, 10.033, 0.0], [0.0, 0.0, 48.0]], "symbols": "O Sb Sb O O O O O La Sb O O O O O O Sb Sb Sb Sb O O O O O O La Sb O O O O O O Sb Sb Sb Sb O O O O O O La Sb O O O O O O Sb Sb Sb Sb O O O O O O La Sb O O O O O O Sb Sb Sb Sb O O O O O O La Sb O O O O O O Sb Sb Sb Sb O O O O O O La Sb O O O O O Sb Sb O Ti In N Ti Ti Ti In N Ti Ti Ti In N Ti Ti Ti In N Ti Ti Ti In N Ti Ti Ti In N Ti Ti Ti In N Ti Ti Ti In N Ti Ti Ti In N Ti Ti Ti In N Ti Ti Ti In N Ti Ti Ti In N Ti Ti", "substrate_atoms": 108, "positions_from_the_learned_potential_A": [[6.77, 6.85, 7.38], [1.39, 6.34, 7.66], [0.01, 2.06, 8.35], [0.04, 0.13, 8.28], [1.69, 7.93, 8.71], [6.15, 7.58, 8.46], [1.46, 2.24, 9.65], [5.78, 2.18, 9.61], [3.76, 3.84, 9.86], [0.1, 8.7, 9.58], [5.61, 5.07, 9.65], [1.35, 5.14, 9.25], [3.63, 1.2, 10.61], [5.93, 9.45, 10.75], [1.36, 9.51, 10.88], [0.04, 7.25, 10.96], [7.19, 5.26, 10.76], [5.44, 1.25, 11.35], [1.82, 1.32, 11.39], [3.64, 7.37, 11.75], [3.58, 5.37, 11.75], [4.99, 3.12, 11.94], [2.27, 3.16, 11.94], [7.26, 1.45, 12.1], [5.09, 7.43, 13.08], [2.22, 7.48, 13.11], [0.01, 8.92, 13.06], [3.64, 3.92, 13.13], [2.19, 0.46, 13.14], [5.05, 0.38, 13.08], [0.0, 6.42, 14.08], [2.27, 4.72, 14.29], [5.01, 4.72, 14.29], [3.64, 2.5, 14.49], [3.64, 0.52, 14.49], [1.82, 6.57, 14.83], [5.46, 6.57, 14.83], [0.0, 2.58, 15.17], [0.0, 0.6, 15.18], [1.37, 8.41, 15.38], [5.91, 8.41, 15.38], [3.64, 6.71, 15.58], [1.44, 2.69, 16.53], [5.85, 2.69, 16.53], [3.64, 4.2, 16.55], [-0.0, 9.21, 16.55], [5.85, 5.7, 16.57], [1.44, 5.7, 16.57], [3.64, 1.68, 17.52], [5.91, 10.01, 17.73], [1.37, 10.01, 17.73], [-0.0, 7.79, 17.93], [-0.0, 5.81, 17.93], [5.46, 1.82, 18.27], [1.82, 1.82, 18.27], [3.64, 7.87, 18.61], [3.64, 5.89, 18.61], [5.01, 3.67, 18.82], [2.27, 3.67, 18.82], [0.0, 1.97, 19.02], [5.08, 7.98, 19.97], [2.2, 7.98, 19.97], [-0.0, 9.49, 19.99], [3.64, 4.47, 19.99], [2.2, 0.96, 20.01], [5.08, 0.96, 20.01], [-0.0, 6.97, 20.96], [2.27, 5.27, 21.16], [5.01, 5.27, 21.16], [3.64, 3.05, 21.37], [3.64, 1.07, 21.37], [1.82, 7.11, 21.71], [5.46, 7.11, 21.71], [-0.0, 3.13, 22.05], [0.0, 1.15, 22.05], [1.37, 8.96, 22.25], [5.91, 8.96, 22.25], [3.64, 7.26, 22.46], [1.41, 3.25, 23.43], [5.77, 3.15, 23.36], [3.64, 4.72, 23.36], [0.02, 9.75, 23.43], [5.83, 6.22, 23.43], [1.45, 6.24, 23.45], [3.55, 2.2, 24.48], [5.9, 0.49, 24.57], [1.31, 0.55, 24.79], [0.05, 8.33, 24.84], [7.27, 6.33, 24.76], [5.4, 2.35, 25.14], [1.74, 2.44, 25.21], [3.55, 8.35, 26.68], [3.72, 6.57, 25.86], [5.02, 4.26, 25.55], [2.28, 4.28, 25.7], [7.22, 2.63, 25.85], [5.46, 8.4, 27.16], [3.62, 7.35, 28.59], [7.03, 0.09, 26.75], [3.75, 4.88, 26.9], [1.87, 1.95, 27.28], [5.12, 1.48, 26.86], [2.79, 4.02, 29.69], [6.31, 6.04, 28.25], [6.26, 3.7, 29.3], [4.19, 0.71, 29.18], [1.04, 6.79, 27.89], [6.86, 8.81, 29.42], [0.2, 2.86, 40.62], [5.06, 1.19, 40.48], [1.42, 1.18, 40.36], [0.16, 0.32, 39.13], [2.68, 2.04, 39.13], [5.06, 1.18, 37.59], [0.21, 2.85, 37.58], [6.28, 9.54, 37.59], [2.65, 2.03, 36.09], [0.2, 0.34, 36.1], [0.21, 2.87, 34.64], [5.08, 1.17, 34.7], [1.41, 1.16, 34.68], [0.26, 0.29, 33.19], [2.56, 1.97, 33.19], [4.88, 1.07, 31.88], [0.1, 2.77, 31.74], [6.25, 9.51, 31.89], [2.0, 2.25, 29.04], [6.84, 0.44, 30.26], [2.63, 9.54, 40.62], [0.21, 7.87, 40.48], [3.85, 7.87, 40.36], [2.58, 7.01, 39.13], [5.11, 8.73, 39.13], [0.2, 7.87, 37.59], [2.64, 9.54, 37.58], [1.42, 6.2, 37.59], [5.08, 8.72, 36.09], [2.63, 7.03, 36.1], [2.67, 9.55, 34.52], [0.2, 7.85, 34.59], [3.76, 7.82, 34.57], [2.51, 7.01, 32.93], [4.99, 8.57, 33.1], [0.1, 7.85, 31.18], [2.5, 9.54, 31.43], [1.25, 6.07, 31.42], [5.5, 7.53, 28.94], [2.59, 6.12, 29.85], [5.06, 6.2, 40.62], [2.63, 4.53, 40.48], [6.28, 4.52, 40.36], [5.01, 3.66, 39.13], [0.25, 5.39, 39.13], [2.63, 4.53, 37.59], [5.06, 6.2, 37.58], [3.85, 2.86, 37.59], [0.22, 5.37, 36.09], [5.06, 3.69, 36.1], [5.02, 6.21, 34.62], [2.61, 4.55, 34.61], [6.31, 4.58, 34.65], [5.08, 3.75, 33.25], [0.12, 5.39, 33.03], [2.42, 4.29, 31.68], [4.94, 6.14, 31.59], [3.85, 2.83, 31.93], [7.09, 5.25, 29.97], [4.69, 3.34, 30.15]], "relaxed_positions_A": [[6.77, 6.85, 7.38], [1.39, 6.34, 7.66], [0.01, 2.06, 8.35], [0.04, 0.13, 8.28], [1.69, 7.93, 8.71], [6.15, 7.58, 8.46], [1.46, 2.24, 9.65], [5.78, 2.18, 9.61], [3.76, 3.84, 9.86], [0.1, 8.7, 9.58], [5.61, 5.07, 9.65], [1.35, 5.14, 9.25], [3.63, 1.2, 10.61], [5.93, 9.45, 10.75], [1.36, 9.51, 10.88], [0.04, 7.25, 10.96], [7.19, 5.26, 10.76], [5.44, 1.25, 11.35], [1.82, 1.32, 11.39], [3.64, 7.37, 11.75], [3.58, 5.37, 11.75], [4.99, 3.12, 11.94], [2.27, 3.16, 11.94], [7.26, 1.45, 12.1], [5.09, 7.43, 13.08], [2.22, 7.48, 13.11], [0.01, 8.92, 13.06], [3.64, 3.92, 13.13], [2.19, 0.46, 13.14], [5.05, 0.38, 13.08], [0.0, 6.42, 14.08], [2.27, 4.72, 14.29], [5.01, 4.72, 14.29], [3.64, 2.5, 14.49], [3.64, 0.52, 14.49], [1.82, 6.57, 14.83], [5.46, 6.57, 14.83], [0.0, 2.58, 15.17], [0.0, 0.6, 15.18], [1.37, 8.41, 15.38], [5.91, 8.41, 15.38], [3.64, 6.71, 15.58], [1.44, 2.69, 16.53], [5.85, 2.69, 16.53], [3.64, 4.2, 16.55], [0.0, 9.21, 16.55], [5.85, 5.7, 16.57], [1.44, 5.7, 16.57], [3.64, 1.68, 17.52], [5.91, 10.01, 17.73], [1.37, 10.01, 17.73], [0.0, 7.79, 17.93], [0.0, 5.81, 17.93], [5.46, 1.82, 18.27], [1.82, 1.82, 18.27], [3.64, 7.87, 18.61], [3.64, 5.89, 18.61], [5.01, 3.67, 18.82], [2.27, 3.67, 18.82], [0.0, 1.97, 19.02], [5.08, 7.98, 19.97], [2.2, 7.98, 19.97], [0.0, 9.49, 19.99], [3.64, 4.47, 19.99], [2.2, 0.96, 20.01], [5.08, 0.96, 20.01], [0.0, 6.97, 20.96], [2.27, 5.27, 21.16], [5.01, 5.27, 21.16], [3.64, 3.05, 21.37], [3.64, 1.07, 21.37], [1.82, 7.11, 21.71], [5.46, 7.11, 21.71], [0.0, 3.13, 22.05], [0.0, 1.15, 22.05], [1.37, 8.96, 22.25], [5.91, 8.96, 22.25], [3.64, 7.26, 22.46], [1.42, 3.24, 23.41], [5.77, 3.16, 23.33], [3.63, 4.73, 23.38], [0.02, 9.76, 23.43], [5.83, 6.23, 23.43], [1.44, 6.24, 23.45], [3.55, 2.2, 24.47], [5.9, 0.52, 24.54], [1.31, 0.57, 24.77], [0.03, 8.34, 24.82], [7.26, 6.35, 24.76], [5.41, 2.37, 25.13], [1.76, 2.45, 25.2], [3.62, 8.37, 26.72], [3.72, 6.59, 25.88], [5.0, 4.27, 25.53], [2.3, 4.3, 25.64], [7.23, 2.67, 25.8], [5.52, 8.36, 27.21], [3.61, 7.36, 28.59], [7.02, 0.12, 26.77], [3.73, 4.89, 26.9], [1.9, 1.99, 27.24], [5.15, 1.47, 26.81], [2.89, 4.04, 29.78], [6.4, 6.12, 28.35], [6.23, 3.74, 29.36], [4.12, 0.67, 29.32], [1.07, 6.67, 27.84], [6.92, 8.75, 29.48], [0.18, 2.82, 40.73], [5.03, 1.15, 40.59], [1.39, 1.14, 40.47], [0.13, 0.28, 39.23], [2.65, 2.01, 39.24], [5.03, 1.15, 37.7], [0.18, 2.81, 37.68], [6.25, 9.51, 37.69], [2.62, 1.99, 36.2], [0.17, 0.3, 36.2], [0.16, 2.83, 34.71], [5.04, 1.13, 34.77], [1.38, 1.12, 34.76], [0.26, 0.21, 33.29], [2.54, 1.98, 33.29], [4.92, 1.06, 31.98], [0.09, 2.74, 31.75], [6.22, 9.52, 31.92], [2.0, 2.35, 29.0], [6.97, 0.37, 30.32], [2.6, 9.51, 40.73], [0.18, 7.84, 40.59], [3.82, 7.83, 40.47], [2.56, 6.97, 39.23], [5.08, 8.7, 39.24], [0.18, 7.83, 37.7], [2.61, 9.5, 37.68], [1.39, 6.16, 37.69], [5.05, 8.68, 36.2], [2.6, 6.99, 36.2], [2.64, 9.49, 34.65], [0.19, 7.8, 34.69], [3.75, 7.8, 34.64], [2.5, 6.95, 33.05], [5.05, 8.49, 33.16], [0.12, 7.82, 31.32], [2.49, 9.54, 31.55], [1.22, 6.05, 31.45], [5.47, 7.56, 29.06], [2.6, 6.06, 29.87], [5.03, 6.16, 40.73], [2.61, 4.49, 40.59], [6.25, 4.48, 40.47], [4.98, 3.63, 39.23], [0.23, 5.35, 39.24], [2.61, 4.49, 37.7], [5.04, 6.16, 37.68], [3.82, 2.82, 37.69], [0.19, 5.33, 36.2], [5.03, 3.65, 36.2], [4.99, 6.17, 34.73], [2.56, 4.52, 34.7], [6.27, 4.53, 34.72], [5.01, 3.74, 33.31], [0.09, 5.4, 33.12], [2.4, 4.29, 31.77], [4.92, 6.12, 31.65], [3.8, 2.76, 31.99], [7.08, 5.26, 30.02], [4.71, 3.29, 30.24]], "largest_force_eV_per_A": 0.041}, "notes_on_the_results": {"warnings": ["LaSb₅O₁₂'s bare levels, and so the dipole, are those of its partly filled plane, and may be far from a real surface's. So may the line-up, where the crystals hardly bond.", "The joined cell has rearranged, moving an atom of O in LaSb₅O₁₂ by 3.4 Å and an atom of Ti in Ti₃InN by 1.7 Å, and another search could end elsewhere.", "The crystals have begun to react or mix, and the values include that. These atoms have lost at least half of their shortest bonds to their own crystal, and are bonded to the other: 6 O of LaSb₅O₁₂ (from Sb to Ti), 3 Sb of LaSb₅O₁₂ (from O to Ti) and 2 Ti of Ti₃InN (from N to O).", "Alone, the slab of LaSb₅O₁₂ has rearranged, moving an atom of O by 3.2 Å. Its bare levels are that slab's, and the work is measured against it.", "The method joins the film to the table's slab again only where under 0.5 J/m² of work is left, so this joined cell is the search's own, and may not be the lowest. A lower one would have a higher work, and could have another line-up and dipole.", "The comparison with measurements had each search's own bare slabs and joined cell, so it doesn't test a work that is found this way."]}, "run_times": ["structure search with the learned potential PET-MAD and D3 (168 atoms): 873 s on 16 vCPUs (Intel Xeon).", "r²SCAN+rVV10 potentials and edges of a bulk crystal in our DFT code (18 atoms): 7 s on 16 vCPUs (AMD EPYC).", "HSE06 band edges of a bulk crystal in our DFT code (18 atoms): 17 s on 16 vCPUs (AMD EPYC).", "r²SCAN+rVV10 relaxation of a slab in our DFT code, 5 runs (60 to 168 atoms): 77 to 744 s each on 16 vCPUs (Intel Xeon).", "r²SCAN+rVV10 single point of a slab in our DFT code, 2 runs (168 atoms): 287 to 316 s each on 60 vCPUs (AMD EPYC, Intel Xeon).", "r²SCAN+rVV10 single point of a slab in our DFT code, 3 runs (60 to 108 atoms): 99 to 347 s each on 16 vCPUs (Intel Xeon).", "r²SCAN+rVV10 single point of the table's slab in our DFT code (108 atoms): 222 s on 16 vCPUs (Intel Xeon).", "HSE06 band edges of LaSb₅O₁₂, at listed points and over the zone, in our DFT code (18 atoms): 48 s on 16 vCPUs (Intel Xeon)."]}